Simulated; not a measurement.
{"material": "R3m BaTiO₃(11-20) on I-42d ZnCN₂(110)", "family": "junctions of semiconductors and insulators", "design": {"substrate": "ZnCN2", "film": "BaTiO3 R3m", "fit": 1}, "method": "One abrupt interface between two stoichiometric slabs in vacuum, at 0 K, with the film strained to the substrate. The bulk runs that line the slabs up are on that build too, but HSE06's edges are from an earlier one, and keep the places that they have there against the middle of r²SCAN+rVV10's gap. Indices are on the axes of each space group's standard setting. Each crystal was relaxed beforehand in r²SCAN+rVV10 in VASP. The learned potential PET-MAD ranked its faces and endings, and with D3 chose the arrangement, and but for magnetic metals and some other magnets set the film's thinning and inner displacements and each slab's far face, which DFT at first holds as they are. On earlier builds of our DFT code (PAW, 480 eV, dipole correction), r²SCAN+rVV10 first relaxed up to 6 Å on each side of the interface, and the same atoms of each slab alone, for up to three pairs of endings. The reported pair is the one that then had the highest work of separation less the cost of its two cuts, which is the potential's less what the bare slabs gain in DFT. Our DFT code's own optimiser moved every atom of the film, in the joined cell and alone, and the substrate's outer layers in the joined cell. The bare substrate stayed as it was. Band edges are those of the unstrained bulk crystals in HSE06, plus any spin–orbit shift, lined up by the atoms' potentials in each slab's middle, and followed to the interface along any field there. The spin–orbit shifts of ZnCN₂ and BaTiO₃ are from r²SCAN in VASP.", "check_against_measurements": {"summary": "The valence offsets were compared with published measurements on 103 pairs, whatever face was measured, and the conduction offsets on 40, many of them derived from measured gaps. They were 0.91 and 0.93 eV off (root mean square). Half of the valence offsets were within 0.38 eV, but 19 missed by over 1 eV, and the worst by 3.9 eV. Sorted afterwards, those with a face that is said to be made neutral by a partly filled plane, or with a warning of a field, did no better than predicting no change, and those with a gap of over 6 eV were about 1.2 eV off. The work and the dipole are unchecked. About a fifth of the library was added after this comparison: most of its magnets, ordered alloys and semimetals, every crystal of over 24 atoms, and those with Pr, Nd or a noble gas.", "properties": {"valence offset": {"bar": "missed, with a mean error in a change of 0.92 eV, against a bar of 0.35 and 1.76 for predicting no change", "least_change_taken_as_resolved": "0.95 eV"}, "conduction offset": {"bar": "missed, with a mean error in a change of 0.70 eV, against a bar of 0.35 and 1.42 for predicting no change", "least_change_taken_as_resolved": "0.95 eV"}}}, "known_limit": "Our DFT code often warns that a k-mesh, which is shifted off Γ, lacks the crystal's symmetry. For 107 bulk crystals with that warning, the HSE06 gaps were within 0.1 eV of VASP's. Its effect on the slabs is untested.", "warnings": ["Nothing tests how far the two crystals would react in time, or whether this interface could be grown. Other faces, endings or oxygen contents can give very different values."], "caution": "Some of these results are doubtful; see the notes after them.", "substrate": {"formula": "ZnCN2", "space_group": "I-42d", "lattice_lengths_A": [8.693, 8.693, 5.449], "face": "(110)", "cells_in_the_ending": 1, "outer_planes_before_relaxing": "N, ZnC at 0.5 Å, N₂ at 0.8 Å, ZnC at 1.1 Å", "on_the_relaxed_bare_face": "each element's outermost atom lies at a depth of 0.0 Å for N, 0.3 Å for C and 0.9 Å for Zn", "hse06_gap_eV": 4.92, "r2scan_rvv10_gap_without_spin_orbit_coupling_eV": 3.81, "spin_orbit_coupling_included": true, "bare_ionisation_energy_eV": 7.39, "bare_electron_affinity_eV": 2.47}, "film": {"formula": "BaTiO3", "space_group": "R3m", "lattice_lengths_A": [5.654, 5.654, 6.944], "face": "(11-20)", "cells_in_the_ending": 1, "outer_planes_before_relaxing": "O, BaTiO at 1.4 Å, O₂ at 2.8 Å (the cut goes through a plane of O₂, and leaves it partly filled, with O)", "on_the_relaxed_bare_face": "each element's outermost atom lies at a depth of 0.0 Å for O, 1.0 Å for Ba and 1.3 Å for Ti", "note": "The lattice lengths are the unstrained crystal's, and the bare levels the strained film's.", "hse06_gap_eV": 3.67, "r2scan_rvv10_gap_without_spin_orbit_coupling_eV": 2.59, "spin_orbit_coupling_included": true, "bare_ionisation_energy_eV": 7.05, "bare_electron_affinity_eV": 3.38}, "fit": "3 cells of BaTiO₃(11-20) on 2 of ZnCN₂(110), with [1-102] along [001], in 67.0 Å² and 201 atoms; the film is strained by +2.4% and −3.8% in the plane, and started at +0.3% along its normal", "values": {"valence_offset_eV": -1.28, "conduction_offset_eV": -2.54, "work_of_separation_J_per_m2": 0.97, "shortest_distance_across_A": 1.96, "interface_dipole_eV": -1.62, "alignment": "staggered (type II), with the lower conduction edge in BaTiO₃ and the higher valence edge in ZnCN₂"}, "standard_errors": {}, "definitions": {"valence_offset_eV": "The film's valence edge less the substrate's.", "conduction_offset_eV": "The film's conduction edge less the substrate's.", "work_of_separation_J_per_m2": "The energy to part the interface into two relaxed slabs, with the film still strained.", "shortest_distance_across_A": "The shortest distance between an atom of the substrate and one of the film.", "interface_dipole_eV": "How far joining raises the film's levels against the substrate's, from where a common vacuum level puts them."}, "search": ["the learned potential PET-MAD, with D3's dispersion, relaxed 32 placings, and has a work of separation of 0.91 J/m² for this one", "ZnCN₂ ends, before relaxing and in one cell of its face, in N, ZnC at 0.5 Å, N₂ at 0.8 Å, ZnC at 1.1 Å", "BaTiO₃ ends, before relaxing and in one cell of its face, in O, BaTiO at 1.4 Å, O₂ at 2.8 Å (the cut goes through a plane of O₂, and leaves it partly filled, with O)"], "other_endings": [], "bonding": "shortest distance across 1.96 Å (O–Zn, the film's atom first); contacts within 1.17 times their covalent radii and 0.7 Å of both atoms' shortest: O–Zn 4.5 per nm² at 1.96–2.10 Å, Ti–N 1.5 per nm² at 2.38 Å, Ba–N 3.0 per nm² at 2.68–3.16 Å, Ba–C 3.0 per nm² at 2.96–3.35 Å", "structure": {"cell_A": [[5.449, 0.0, 0.0], [0.0, 12.293, 0.0], [0.0, 0.0, 50.4]], "symbols": "N C Zn N N Zn C N N C Zn N N Zn C N N C Zn N N Zn C N N C Zn N N Zn C N N C Zn N N Zn C N N C Zn N N Zn C N N C Zn N N Zn C N N C Zn N N Zn C N N C Zn N N Zn C N N C Zn N N Zn C N N C Zn N N Zn C N N C Zn N N Zn C N O Ba Ti O O O Ba Ti O O O Ba Ti O O O Ba Ti O O O Ba Ti O O O Ba Ti O O O Ba Ti O O O Ba Ti O O O Ba Ti O O O Ba Ti O O O Ba Ti O O O Ba Ti O O O Ba Ti O O O Ba Ti O O O Ba Ti O O O Ba Ti O O O Ba Ti O O O Ba Ti O O O Ba Ti O O O Ba Ti O O O Ba Ti O O", "substrate_atoms": 96, "positions_from_the_learned_potential_A": [[3.7, 1.43, 6.56], [4.8, 1.83, 6.79], [0.6, 4.11, 7.38], [0.51, 2.26, 7.0], [4.52, 5.27, 7.31], [2.04, 1.15, 7.44], [3.39, 4.94, 7.67], [2.29, 4.68, 8.1], [2.24, 1.42, 9.49], [3.36, 1.14, 9.89], [2.04, 4.97, 10.09], [4.48, 0.79, 10.24], [0.43, 3.85, 10.33], [0.66, 1.84, 10.58], [4.77, 4.22, 10.7], [3.67, 4.55, 11.1], [0.93, 1.61, 12.57], [2.04, 1.95, 12.95], [3.41, 4.33, 13.08], [3.16, 2.33, 13.28], [1.8, 5.41, 13.44], [4.77, 1.26, 13.64], [0.68, 5.02, 13.77], [5.02, 4.69, 14.16], [5.02, 1.46, 15.64], [0.68, 1.13, 16.02], [4.77, 4.89, 16.16], [1.8, 0.74, 16.36], [3.16, 3.81, 16.51], [3.41, 1.82, 16.72], [2.04, 4.2, 16.85], [0.93, 4.53, 17.23], [3.65, 1.52, 18.69], [4.77, 1.85, 19.05], [0.61, 4.24, 19.19], [0.44, 2.24, 19.34], [4.5, 5.43, 19.41], [2.03, 1.13, 19.72], [3.37, 5.1, 19.72], [2.24, 4.82, 20.09], [2.3, 1.43, 21.69], [3.41, 1.19, 22.13], [1.9, 4.86, 22.04], [4.52, 0.88, 22.56], [0.22, 3.9, 21.99], [0.67, 2.04, 22.61], [4.57, 4.14, 22.48], [3.48, 4.26, 22.99], [0.98, 7.58, 6.56], [2.07, 7.97, 6.79], [3.33, 10.26, 7.38], [3.23, 8.4, 7.0], [1.79, 11.42, 7.31], [4.77, 7.3, 7.44], [0.67, 11.08, 7.67], [5.01, 10.82, 8.1], [4.97, 7.56, 9.49], [0.64, 7.28, 9.89], [4.77, 11.12, 10.09], [1.76, 6.94, 10.24], [3.15, 9.99, 10.33], [3.39, 7.99, 10.58], [2.05, 10.37, 10.7], [0.94, 10.69, 11.1], [3.65, 7.76, 12.57], [4.77, 8.1, 12.95], [0.68, 10.48, 13.08], [0.43, 8.48, 13.28], [4.52, 11.55, 13.44], [2.04, 7.4, 13.64], [3.41, 11.17, 13.77], [2.29, 10.83, 14.16], [2.29, 7.61, 15.64], [3.41, 7.27, 16.02], [2.04, 11.04, 16.16], [4.52, 6.89, 16.36], [0.43, 9.96, 16.51], [0.68, 7.96, 16.72], [4.77, 10.35, 16.85], [3.65, 10.68, 17.23], [1.01, 7.79, 18.68], [2.12, 8.1, 19.07], [3.44, 10.46, 19.3], [3.23, 8.46, 19.42], [1.74, 11.44, 19.67], [4.85, 7.37, 19.68], [0.65, 11.11, 20.1], [4.98, 10.84, 20.55], [5.13, 7.55, 21.67], [0.7, 7.2, 22.22], [4.7, 11.08, 22.59], [1.73, 6.79, 22.76], [2.95, 9.72, 22.56], [3.47, 7.79, 22.71], [2.01, 10.3, 23.09], [1.11, 10.9, 23.68], [4.24, 11.08, 43.84], [2.89, 0.91, 42.85], [5.42, 11.23, 42.54], [0.24, 0.8, 42.63], [4.28, 11.11, 41.14], [1.64, 11.06, 41.35], [0.11, 0.93, 39.8], [2.8, 11.26, 39.84], [2.83, 0.79, 39.85], [1.47, 11.1, 38.42], [4.19, 11.1, 38.45], [2.85, 0.92, 36.99], [0.15, 11.23, 36.98], [0.1, 0.79, 37.0], [4.19, 11.1, 35.58], [1.47, 11.1, 35.61], [0.12, 0.92, 34.16], [2.87, 11.23, 34.14], [2.82, 0.79, 34.17], [1.47, 11.1, 32.75], [4.19, 11.1, 32.77], [2.85, 0.92, 31.32], [0.15, 11.23, 31.31], [0.1, 0.79, 31.33], [4.2, 11.09, 29.95], [1.48, 11.11, 29.9], [0.13, 0.89, 28.49], [2.84, 11.28, 28.45], [2.86, 0.82, 28.47], [1.6, 11.11, 27.03], [4.29, 11.04, 27.2], [2.81, 0.9, 25.38], [0.0, 11.22, 25.67], [0.08, 0.75, 25.78], [4.07, 11.11, 24.56], [4.24, 2.89, 43.84], [2.89, 5.01, 42.85], [5.42, 3.03, 42.54], [0.24, 4.9, 42.63], [4.28, 2.92, 41.14], [1.64, 2.86, 41.35], [0.11, 5.03, 39.8], [2.8, 3.06, 39.84], [2.83, 4.89, 39.85], [1.47, 2.9, 38.42], [4.19, 2.9, 38.45], [2.85, 5.02, 36.99], [0.15, 3.04, 36.98], [0.1, 4.89, 37.0], [4.19, 2.9, 35.58], [1.47, 2.9, 35.61], [0.12, 5.02, 34.16], [2.87, 3.04, 34.14], [2.82, 4.89, 34.17], [1.47, 2.9, 32.75], [4.19, 2.9, 32.77], [2.85, 5.02, 31.32], [0.15, 3.04, 31.31], [0.1, 4.89, 31.33], [4.23, 2.89, 29.86], [1.49, 2.91, 29.93], [0.13, 5.04, 28.52], [2.9, 3.04, 28.49], [2.87, 4.86, 28.49], [1.42, 2.92, 27.17], [4.06, 2.88, 26.91], [2.82, 5.04, 25.46], [0.23, 3.08, 25.84], [0.11, 4.94, 25.71], [1.19, 2.72, 24.38], [4.24, 6.99, 43.84], [2.89, 9.11, 42.85], [5.42, 7.13, 42.54], [0.24, 9.0, 42.63], [4.28, 7.01, 41.14], [1.64, 6.96, 41.35], [0.11, 9.13, 39.8], [2.8, 7.16, 39.84], [2.83, 8.99, 39.85], [1.47, 7.0, 38.42], [4.19, 7.0, 38.45], [2.85, 9.12, 36.99], [0.15, 7.14, 36.98], [0.1, 8.99, 37.0], [4.19, 7.0, 35.58], [1.47, 7.0, 35.61], [0.12, 9.12, 34.16], [2.87, 7.14, 34.14], [2.82, 8.99, 34.17], [1.47, 7.0, 32.75], [4.19, 7.0, 32.77], [2.85, 9.12, 31.32], [0.15, 7.14, 31.31], [0.1, 8.99, 31.33], [4.2, 6.98, 29.94], [1.47, 6.97, 29.9], [0.12, 9.15, 28.53], [2.8, 7.14, 28.5], [2.82, 8.95, 28.5], [1.58, 6.94, 27.01], [4.25, 7.0, 27.18], [2.82, 9.14, 25.67], [5.39, 7.14, 25.79], [0.19, 8.96, 25.78], [4.19, 7.11, 24.44]], "relaxed_positions_A": [[3.7, 1.43, 6.56], [4.8, 1.83, 6.79], [0.6, 4.11, 7.38], [0.51, 2.26, 7.0], [4.52, 5.27, 7.31], [2.04, 1.15, 7.44], [3.39, 4.94, 7.67], [2.29, 4.68, 8.1], [2.24, 1.42, 9.49], [3.36, 1.14, 9.89], [2.04, 4.97, 10.09], [4.48, 0.79, 10.24], [0.43, 3.85, 10.33], [0.66, 1.84, 10.58], [4.77, 4.22, 10.7], [3.67, 4.55, 11.1], [0.93, 1.61, 12.57], [2.04, 1.95, 12.95], [3.41, 4.33, 13.08], [3.16, 2.33, 13.28], [1.8, 5.41, 13.44], [4.77, 1.26, 13.64], [0.68, 5.02, 13.77], [5.02, 4.69, 14.16], [5.02, 1.46, 15.64], [0.68, 1.13, 16.02], [4.77, 4.89, 16.16], [1.8, 0.74, 16.36], [3.16, 3.81, 16.51], [3.41, 1.82, 16.72], [2.04, 4.2, 16.85], [0.93, 4.53, 17.23], [3.65, 1.51, 18.7], [4.77, 1.86, 19.05], [0.61, 4.26, 19.2], [0.44, 2.25, 19.34], [4.49, 5.43, 19.4], [2.02, 1.14, 19.71], [3.36, 5.09, 19.74], [2.25, 4.79, 20.13], [2.26, 1.43, 21.71], [3.38, 1.19, 22.13], [1.9, 4.81, 22.09], [4.49, 0.87, 22.55], [0.18, 3.9, 21.98], [0.64, 2.04, 22.63], [4.55, 4.12, 22.52], [3.48, 4.23, 23.08], [0.98, 7.58, 6.56], [2.07, 7.97, 6.79], [3.33, 10.26, 7.38], [3.23, 8.4, 7.0], [1.79, 11.42, 7.31], [4.77, 7.3, 7.44], [0.67, 11.08, 7.67], [5.01, 10.82, 8.1], [4.97, 7.56, 9.49], [0.64, 7.28, 9.89], [4.77, 11.12, 10.09], [1.76, 6.94, 10.24], [3.15, 9.99, 10.33], [3.39, 7.99, 10.58], [2.05, 10.37, 10.7], [0.94, 10.69, 11.1], [3.65, 7.76, 12.57], [4.77, 8.1, 12.95], [0.68, 10.48, 13.08], [0.43, 8.48, 13.28], [4.52, 11.55, 13.44], [2.04, 7.4, 13.64], [3.41, 11.17, 13.77], [2.29, 10.83, 14.16], [2.29, 7.61, 15.64], [3.41, 7.27, 16.02], [2.04, 11.04, 16.16], [4.52, 6.89, 16.36], [0.43, 9.96, 16.51], [0.68, 7.96, 16.72], [4.77, 10.35, 16.85], [3.65, 10.68, 17.23], [1.0, 7.78, 18.68], [2.11, 8.1, 19.08], [3.42, 10.48, 19.29], [3.22, 8.47, 19.43], [1.72, 11.44, 19.65], [4.84, 7.37, 19.69], [0.62, 11.11, 20.09], [4.96, 10.85, 20.53], [5.1, 7.54, 21.69], [0.68, 7.18, 22.23], [4.66, 11.06, 22.6], [1.71, 6.77, 22.76], [2.94, 9.73, 22.58], [3.45, 7.79, 22.73], [1.97, 10.31, 23.07], [1.05, 10.9, 23.63], [4.19, 11.14, 43.8], [2.86, 0.94, 42.83], [5.38, 11.26, 42.52], [0.2, 0.86, 42.59], [4.27, 11.15, 41.1], [1.62, 11.12, 41.34], [0.08, 0.97, 39.78], [2.74, 11.3, 39.82], [2.82, 0.84, 39.83], [1.44, 11.14, 38.45], [4.17, 11.14, 38.37], [2.78, 0.97, 36.99], [0.02, 11.29, 36.97], [0.08, 0.84, 36.98], [4.18, 11.14, 35.58], [1.46, 11.14, 35.59], [0.06, 0.97, 34.15], [2.77, 11.3, 34.14], [2.8, 0.85, 34.16], [1.45, 11.14, 32.76], [4.17, 11.14, 32.77], [2.79, 0.97, 31.32], [0.03, 11.3, 31.31], [0.07, 0.85, 31.34], [4.15, 11.15, 29.99], [1.42, 11.16, 29.91], [0.06, 0.95, 28.49], [2.75, 11.32, 28.45], [2.8, 0.86, 28.48], [1.55, 11.15, 27.04], [4.23, 11.08, 27.23], [2.74, 0.96, 25.41], [-0.08, 11.26, 25.7], [0.03, 0.78, 25.79], [3.99, 11.16, 24.59], [4.17, 2.94, 43.79], [2.86, 5.05, 42.83], [5.37, 3.05, 42.52], [0.2, 4.94, 42.59], [4.27, 2.95, 41.09], [1.62, 2.92, 41.33], [0.08, 5.07, 39.79], [2.74, 3.1, 39.83], [2.82, 4.93, 39.83], [1.44, 2.95, 38.43], [4.17, 2.94, 38.35], [2.79, 5.08, 36.99], [0.03, 3.09, 36.99], [0.08, 4.93, 36.97], [4.18, 2.94, 35.55], [1.46, 2.94, 35.57], [0.07, 5.07, 34.16], [2.78, 3.09, 34.18], [2.8, 4.92, 34.16], [1.43, 2.94, 32.74], [4.15, 2.94, 32.71], [2.79, 5.07, 31.35], [0.08, 3.08, 31.36], [0.07, 4.92, 31.34], [4.19, 2.94, 29.85], [1.46, 2.94, 29.92], [0.07, 5.08, 28.56], [2.82, 3.09, 28.53], [2.81, 4.92, 28.5], [1.36, 2.97, 27.17], [3.99, 2.93, 26.89], [2.76, 5.08, 25.51], [0.15, 3.14, 25.85], [0.05, 5.0, 25.74], [1.12, 2.77, 24.39], [4.18, 7.04, 43.8], [2.86, 9.15, 42.83], [5.38, 7.16, 42.52], [0.2, 9.05, 42.59], [4.27, 7.05, 41.1], [1.62, 7.01, 41.34], [0.08, 9.17, 39.79], [2.74, 7.2, 39.83], [2.82, 9.03, 39.83], [1.44, 7.04, 38.44], [4.17, 7.04, 38.36], [2.78, 9.18, 36.99], [0.02, 7.2, 36.98], [0.08, 9.03, 36.98], [4.18, 7.04, 35.57], [1.46, 7.03, 35.58], [0.06, 9.18, 34.16], [2.76, 7.2, 34.17], [2.8, 9.03, 34.17], [1.45, 7.03, 32.75], [4.17, 7.03, 32.76], [2.78, 9.19, 31.34], [0.02, 7.2, 31.36], [0.07, 9.03, 31.36], [4.15, 7.04, 29.97], [1.42, 7.02, 29.91], [0.05, 9.18, 28.55], [2.71, 7.19, 28.53], [2.77, 9.01, 28.53], [1.52, 7.0, 27.03], [4.19, 7.05, 27.22], [2.75, 9.17, 25.69], [5.32, 7.17, 25.82], [0.12, 9.0, 25.8], [4.11, 7.15, 24.48]], "largest_force_eV_per_A": 0.031}, "notes_on_the_results": {"warnings": ["BaTiO₃'s bare levels, and so the dipole, are those of its partly filled plane, and may be far from a real surface's. So may the line-up, where the crystals hardly bond.", "The joined cell has rearranged, moving an atom of O in BaTiO₃ by 2.4 Å, and another search could end elsewhere.", "Alone, the slab of BaTiO₃ has rearranged, moving an atom of O by 2.7 Å, much as in the joined cell. Its bare levels are that slab's, and the work is measured against it.", "The film is thin, and has vacuum above it, so one under an electrode could keep more polarisation. Where the cell is wide enough, it may have lost its field by splitting into columns that are polarised in opposite directions, in a pattern that depends on the cell and can differ between the joined cell and the film alone. The comparison with measurements had nearly rigid films, and doesn't test a freed one."]}, "run_times": ["structure search with the learned potential PET-MAD and D3 (201 atoms): 533 s on 16 vCPUs (Intel Xeon).", "r²SCAN+rVV10 potentials and edges of a bulk crystal in our DFT code, 2 runs (5 to 16 atoms): 8 to 10 s each on 16 vCPUs (AMD EPYC, Intel Xeon).", "HSE06 band edges of a bulk crystal in our DFT code, 2 runs (5 to 16 atoms): 6 to 15 s each on 16 vCPUs (AMD EPYC).", "r²SCAN+rVV10 relaxation of a slab in our DFT code, 3 runs (96 to 201 atoms): 145 to 1,213 s each on 16 vCPUs (Intel Xeon).", "r²SCAN+rVV10 single point of a slab in our DFT code, 3 runs (96 to 201 atoms): 47 to 350 s each on 16 vCPUs (AMD EPYC, Intel Xeon).", "r²SCAN+rVV10 single point of a slab in our DFT code, 2 runs (201 atoms): 142 to 287 s each on 16 vCPUs (AMD EPYC, Intel Xeon).", "r²SCAN+rVV10 single point of a slab in our DFT code, 3 runs (96 to 105 atoms): 43 to 247 s each on 8 vCPUs (AMD EPYC, Intel Xeon).", "potentials and band edges of a bulk crystal in our DFT code, in r²SCAN+rVV10, 2 runs (5 to 16 atoms): 4 to 6 s each on 16 vCPUs (AMD EPYC).", "r²SCAN+rVV10 relaxation of a slab in our DFT code, by its own optimiser, 2 runs (105 to 201 atoms): 199 to 687 s each on 32 vCPUs (Intel Xeon).", "HSE06 band edges of ZnCN₂, at listed points and over the zone, in our DFT code (16 atoms): 23 s on 16 vCPUs (Intel Xeon).", "HSE06 band edges of BaTiO₃, at listed points and over the zone, in our DFT code (5 atoms): 9 s on 16 vCPUs (AMD EPYC)."]}